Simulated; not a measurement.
{"series": "Thermal ALD on tetragonal MoSi₂(112) from MoCl4", "what_changes": "the co-reactant", "about": "These values are gathered from the members' own records, and the series may have further members that aren't given here. A pair of members is compared in the methods that have both. The methods disagree on it if two put it in opposite orders, each by more than any stated margin, and it's otherwise too close to tell if one is within that margin. Signs are counted likewise. A percentage is null where the mean size is within the margin. Agreement between methods doesn't show that they're right.", "quantities": [{"quantity": "the lowest temperature at which the film grows, limited or not, in K", "methods_and_checks": ["Our own mean-field simulations of thermal ALD on one face of the film, every 25 °C from 50 to 650 °C, with rate constants from plane-wave DFT: rev-vdW-DF2's structures and vibrations, and each functional's single points. Doses are 10 Pa of the precursor for 2 s and 100 Pa of each co-reactant for 10 s. optB88-vdW is close kin to rev-vdW-DF2, and RPBE has no dispersion, which can give a molecule a false barrier to landing. The model has only the film's own surface and buries free carbon only where a quantity says so, so it can miss the decomposition that ends a real window. It assumes that by-products never return, so that an uphill cycle can run, that a dose of Si or B limits itself, and that just one layer of a compound film can react in a cycle, and mixes freely. It also assumes that H and a co-reactant's own species don't crowd the precursor's, though in DFT's layers they do. Many windows rest on that, so a note gives rev-vdW-DF2's value with shared crowding where it differs. Each cycle has its own list of steps, whose choice can change a carbon-bearing precursor's growth hundreds of times, and decide whether there is any. A full layer can jam, since a step's products need their whole size in it, which can give a false lack of growth. Growth can be very sensitive to those sizes: making one residue 7% smaller cut one cycle's a hundredfold, and giving fragments that differ only in H their own sizes, in place of one, moved some onsets by over 200 K, in several functionals alike. Growth counts as the film's where it's near its composition, the precursor doesn't go on depositing with its residues, and no one foreign solid stays favoured, with over one atom a nm² of its foreign elements on the face, through all the doses (in unlimited growth, the precursor's) of the last cycle, or of most of the last ones where they swing. One usually is after some dose, so a real film may be impure. Growth doesn't count as self-limited where a longer dose of the precursor, or of a co-reactant with Al or Zn, was found to raise the deposit steeply, to several layers. All four functionals put every checked deposition from a halide, a carbonyl or RuO4 too far uphill, by about half of its enthalpy's mean size, so a lack of growth, or etching, may be false even where they agree. This model missed our pass mark against published processes (70% of each outcome right, and temperatures within 50 K, better than guessing their median and 75% in order). So did an earlier version, whose cases guided its changes. It ran at its own doses, on flat faces, and is fitted to no case, but wasn't built blind to any. Growth counted, self-limited or not, at any temperature that the paper tried, unless one foreign solid stayed favoured. The figures are rev-vdW-DF2's. Its new cases are too few for a pass. Of 6 processes that grew the metal, it grew it in 3, but all of those are just old cases with one more dose. In 6 that grew an oxide or a nitride, it grew no metal, but nothing else either. For 7 precursors, its temperatures of decomposition were a mean 219 K from the published ones (42% of the absolute temperature; +162 K with its sign), or 120 K (23%; +40 K) if their carbon can become graphite, against 85 K for guessing their median. Many of the published ones are only upper bounds, and one is disputed. On the old cases, which are no test of the changes, it grew the metal in 19 of the 24 that did (RPBE in 4, and rev-vdW-DF2 in 2 if every adsorbate crowds every other), and wrongly in 3 of the 11 that didn't. It was off by 78 K (16%; +58 K) in 18 lowest reported temperatures of growth, against 47 K for guessing, and by 267 K (50%; +255 K) in 8 of decomposition, or 126 K (24%; +37 K) with graphite, against 86 K. Temperatures outside 50 to 650 °C count as those ends, and without graphite 9 of the 15 precursors didn't decompose below 650 °C. Most of the processes that grew the metal burn the ligands of Ru, Rh or Ir, and none confirms the model's growth from a chloride, or of a silicide or an aluminide. The model also missed our pass mark on published processes for Co, Cu, Ni, Pt, W and four nitrides, with no silicide or aluminide among them. They were listed beforehand, but the model was then changed after runs on closely related cycles, and a few weren't calculated. In rev-vdW-DF2 it grew the metal in 13 of 15 that did (7 if every adsorbate crowds every other, and 4 in RPBE), though two of those were only a Cu precursor's own decomposition. The count stayed at 13 until more of nitrogen's steps were added, which made it 14, but that came after these results had been seen, so the gain is no test. It grew the metal in just 2 of 12 more that had been set aside as poorer tests. It grew a conducting nitride in 2 of 10 that did, and only from 450 °C. Of 28 that gave an oxide, another nitride or nothing, it wrongly grew the conductor in 11 (4 with that crowding), and nothing in 14. With O₂ or O₃ as the only co-reactant, all 12 processes of Co, Cu, Ni and W really gave oxides, but it gave the metal in 7. It was off by a mean 122 K (23% of the absolute temperature; +89 K with its sign) in 11 lowest reported temperatures of growth, most of all on the nitrides, against 79 K for guessing their median. In 11 temperatures of decomposition, many only bounds and none on Cu or Ni, it was off by 264 K (51%; +264 K), or 135 K (26%; +84 K) with graphite, against 66 K. Those figures count as 650 °C the 2 that didn't grow below that, and the 7 that didn't decompose (1 with graphite)."], "members": [{"member": "Si2Cl6 and then H2", "note": "None up to 923 K in rev-vdW-DF2, r²SCAN+rVV10, optB88-vdW and RPBE. Up to 400 °C the film is etched as MoCl3 in only some functionals (375 to 400 °C in RPBE), so that may be their error. At 375 °C that gas's vapour pressure is about 1e-4 Pa in rev-vdW-DF2, 1e-5 Pa in r²SCAN+rVV10, 1e-5 Pa in optB88-vdW and 1e8 Pa in RPBE."}, {"member": "Si2H6", "note": "None up to 923 K in RPBE. With shared crowding, 798 K. At 350 °C rev-vdW-DF2 favours solid MoCl2 after MoCl4, by 0.08 eV an atom. The model keeps such atoms on top, for another dose to remove, so a real film may be less pure, or that solid. In rev-vdW-DF2 at 300 to 400 °C a dose converts or removes nearly all of the main solid in the one layer within reach, so with a deeper reach it might go on. Near or below the simulated amounts of Si*, DFT's layers rebuild the face or react, so their saturation is unsure, and a real face may go on reacting.", "rev-vdW-DF2": 573.0, "r²SCAN+rVV10": 623.0, "optB88-vdW": 573.0}, {"member": "Si3H8", "note": "None up to 923 K in RPBE. With shared crowding, 823 K. At 350 °C rev-vdW-DF2 favours solid MoCl2 after MoCl4, by 0.08 eV an atom. The model keeps such atoms on top, for another dose to remove, so a real film may be less pure, or that solid. Up to 400 °C the film is etched as MoCl3 in only some functionals (375 to 400 °C in RPBE), so that may be their error. At 375 °C that gas's vapour pressure is about 1e-4 Pa in rev-vdW-DF2, 1e-5 Pa in r²SCAN+rVV10, 1e-5 Pa in optB88-vdW and 1e8 Pa in RPBE. In rev-vdW-DF2 at 300 to 400 °C a dose converts or removes nearly all of the main solid in the one layer within reach, so with a deeper reach it might go on. Near or below the simulated amounts of Si*, DFT's layers rebuild the face or react, so their saturation is unsure, and a real face may go on reacting.", "rev-vdW-DF2": 573.0, "r²SCAN+rVV10": 623.0, "optB88-vdW": 573.0}, {"member": "SiCl4 and then H2", "note": "None up to 923 K in rev-vdW-DF2, r²SCAN+rVV10, optB88-vdW and RPBE. Up to 400 °C the film is etched as MoCl3 in only some functionals (375 to 400 °C in RPBE), so that may be their error. At 375 °C that gas's vapour pressure is about 1e-4 Pa in rev-vdW-DF2, 1e-5 Pa in r²SCAN+rVV10, 1e-5 Pa in optB88-vdW and 1e8 Pa in RPBE."}, {"member": "SiH2I2", "note": "None up to 923 K in RPBE. With shared crowding, 823 K. Up to 400 °C the film is etched as MoCl3 in only some functionals (375 to 400 °C in RPBE), so that may be their error. At 375 °C that gas's vapour pressure is about 1e-4 Pa in rev-vdW-DF2, 1e-5 Pa in r²SCAN+rVV10, 1e-5 Pa in optB88-vdW and 1e8 Pa in RPBE.", "rev-vdW-DF2": 798.0, "r²SCAN+rVV10": 848.0, "optB88-vdW": 773.0}, {"member": "SiH3CH3", "note": "None up to 923 K in RPBE. With shared crowding, 773 K. The cycles already deposit from 623 K in optB88-vdW (solid C), and only the favouring of that solid keeps this from counting. How much of it would form wasn't calculated. At 350 °C rev-vdW-DF2 favours solid MoCl2 after MoCl4, by 0.08 eV an atom; and C after SiH3CH3, by 0.78 eV an atom. The model keeps such atoms on top, for another dose to remove, so a real film may be less pure, or that solid. In rev-vdW-DF2 at 300 to 400 °C a dose converts or removes nearly all of the main solid in the one layer within reach, so with a deeper reach it might go on. Near or below the simulated amounts of CHC* and Si*, DFT's layers rebuild the face or react, so their saturation is unsure, and a real face may go on reacting.", "rev-vdW-DF2": 598.0, "r²SCAN+rVV10": 648.0, "optB88-vdW": 648.0}, {"member": "SiH3Cl", "note": "With shared crowding, 748 K. At 350 °C rev-vdW-DF2 favours solid MoCl2 after MoCl4, by 0.08 eV an atom. The model keeps such atoms on top, for another dose to remove, so a real film may be less pure, or that solid. In rev-vdW-DF2 at 300 to 400 °C a dose converts or removes nearly all of the main solid in the one layer within reach, so with a deeper reach it might go on. Near or below the simulated amounts of Si*, DFT's layers rebuild the face or react, so their saturation is unsure, and a real face may go on reacting.", "rev-vdW-DF2": 573.0, "r²SCAN+rVV10": 648.0, "optB88-vdW": 598.0, "RPBE": 923.0}, {"member": "SiH3N(CH3)2", "note": "None up to 923 K in RPBE. With shared crowding, 673 K. At 300 °C rev-vdW-DF2 favours solid MoCl2 after MoCl4, by 0.09 eV an atom. The model keeps such atoms on top, for another dose to remove, so a real film may be less pure, or that solid. Up to 400 °C the film is etched as MoCl3 in only some functionals (400 °C in RPBE), so that may be their error. At 400 °C that gas's vapour pressure is about 1e-3 Pa in rev-vdW-DF2, 1e-4 Pa in r²SCAN+rVV10, 1e-4 Pa in optB88-vdW and 1e8 Pa in RPBE. In rev-vdW-DF2 at 275 to 400 °C a dose converts or removes nearly all of the main solid in the one layer within reach, so with a deeper reach it might go on. Near or below the simulated amounts of Si*, DFT's layers rebuild the face or react, so their saturation is unsure, and a real face may go on reacting.", "rev-vdW-DF2": 473.0, "r²SCAN+rVV10": 548.0, "optB88-vdW": 523.0}, {"member": "SiH4", "note": "With shared crowding, 798 K. At 375 °C rev-vdW-DF2 favours solid MoCl2 after MoCl4, by 0.07 eV an atom. The model keeps such atoms on top, for another dose to remove, so a real film may be less pure, or that solid. In rev-vdW-DF2 at 300 to 400 °C a dose converts or removes nearly all of the main solid in the one layer within reach, so with a deeper reach it might go on. Near or below the simulated amounts of Si*, DFT's layers rebuild the face or react, so their saturation is unsure, and a real face may go on reacting.", "rev-vdW-DF2": 598.0, "r²SCAN+rVV10": 648.0, "optB88-vdW": 623.0, "RPBE": 923.0}, {"member": "SiH4 and then H2", "note": "With shared crowding, 798 K. At 375 °C rev-vdW-DF2 favours solid MoCl2 after MoCl4, by 0.07 eV an atom. The model keeps such atoms on top, for another dose to remove, so a real film may be less pure, or that solid. In rev-vdW-DF2 at 300 to 400 °C a dose converts or removes nearly all of the main solid in the one layer within reach, so with a deeper reach it might go on. Near or below the simulated amounts of Si*, DFT's layers rebuild the face or react, so their saturation is unsure, and a real face may go on reacting.", "rev-vdW-DF2": 598.0, "r²SCAN+rVV10": 648.0, "optB88-vdW": 623.0, "RPBE": 923.0}, {"member": "SiHCl3 and then H2", "note": "None up to 923 K in rev-vdW-DF2, r²SCAN+rVV10, optB88-vdW and RPBE. Up to 400 °C the film is etched as MoCl3 in only some functionals (375 to 400 °C in RPBE), so that may be their error. At 375 °C that gas's vapour pressure is about 1e-4 Pa in rev-vdW-DF2, 1e-5 Pa in r²SCAN+rVV10, 1e-5 Pa in optB88-vdW and 1e8 Pa in RPBE. In rev-vdW-DF2 at 400 °C a dose converts or removes nearly all of the main solid in the one layer within reach, so with a deeper reach it might go on."}], "agreement": {"margin": 25.0, "all methods but RPBE": {"on_each_member's_sign": {"agree": 8, "disagree": 0}, "on_each_pair's_order": {"agree": 13, "disagree": 0, "too_close_to_tell": 15}}, "all methods": {"on_each_member's_sign": {"agree": 8, "disagree": 0}, "on_each_pair's_order": {"agree": 13, "disagree": 0, "too_close_to_tell": 15}}, "r²SCAN+rVV10 against rev-vdW-DF2": {"on_each_member's_sign": {"agree": 8, "disagree": 0}, "on_each_pair's_order": {"agree": 13, "disagree": 0, "too_close_to_tell": 15}, "mean_difference": 56.2, "mean_absolute_difference_as_percent_of_the_mean_size": 9.4, "mean_absolute_difference_in_changes_between_members_as_percent_of_their_mean_size": 12.0}, "optB88-vdW against rev-vdW-DF2": {"on_each_member's_sign": {"agree": 8, "disagree": 0}, "on_each_pair's_order": {"agree": 13, "disagree": 0, "too_close_to_tell": 15}, "mean_difference": 18.8, "mean_absolute_difference_as_percent_of_the_mean_size": 4.2, "mean_absolute_difference_in_changes_between_members_as_percent_of_their_mean_size": 34.0}, "RPBE against rev-vdW-DF2": {"on_each_member's_sign": {"agree": 3, "disagree": 0}, "on_each_pair's_order": {"agree": 0, "disagree": 0, "too_close_to_tell": 3}, "mean_difference": 333.0, "mean_absolute_difference_as_percent_of_the_mean_size": 56.5, "mean_absolute_difference_in_changes_between_members_as_percent_of_their_mean_size": null}}}, {"quantity": "the width of the film's window of self-limited growth up to 400 °C, in K (25 for each temperature in it)", "methods_and_checks": ["Our own mean-field simulations of thermal ALD on one face of the film, every 25 °C from 50 to 650 °C, with rate constants from plane-wave DFT: rev-vdW-DF2's structures and vibrations, and each functional's single points. Doses are 10 Pa of the precursor for 2 s and 100 Pa of each co-reactant for 10 s. optB88-vdW is close kin to rev-vdW-DF2, and RPBE has no dispersion, which can give a molecule a false barrier to landing. The model has only the film's own surface and buries free carbon only where a quantity says so, so it can miss the decomposition that ends a real window. It assumes that by-products never return, so that an uphill cycle can run, that a dose of Si or B limits itself, and that just one layer of a compound film can react in a cycle, and mixes freely. It also assumes that H and a co-reactant's own species don't crowd the precursor's, though in DFT's layers they do. Many windows rest on that, so a note gives rev-vdW-DF2's value with shared crowding where it differs. Each cycle has its own list of steps, whose choice can change a carbon-bearing precursor's growth hundreds of times, and decide whether there is any. A full layer can jam, since a step's products need their whole size in it, which can give a false lack of growth. Growth can be very sensitive to those sizes: making one residue 7% smaller cut one cycle's a hundredfold, and giving fragments that differ only in H their own sizes, in place of one, moved some onsets by over 200 K, in several functionals alike. Growth counts as the film's where it's near its composition, the precursor doesn't go on depositing with its residues, and no one foreign solid stays favoured, with over one atom a nm² of its foreign elements on the face, through all the doses (in unlimited growth, the precursor's) of the last cycle, or of most of the last ones where they swing. One usually is after some dose, so a real film may be impure. Growth doesn't count as self-limited where a longer dose of the precursor, or of a co-reactant with Al or Zn, was found to raise the deposit steeply, to several layers. All four functionals put every checked deposition from a halide, a carbonyl or RuO4 too far uphill, by about half of its enthalpy's mean size, so a lack of growth, or etching, may be false even where they agree. This model missed our pass mark against published processes (70% of each outcome right, and temperatures within 50 K, better than guessing their median and 75% in order). So did an earlier version, whose cases guided its changes. It ran at its own doses, on flat faces, and is fitted to no case, but wasn't built blind to any. Growth counted, self-limited or not, at any temperature that the paper tried, unless one foreign solid stayed favoured. The figures are rev-vdW-DF2's. Its new cases are too few for a pass. Of 6 processes that grew the metal, it grew it in 3, but all of those are just old cases with one more dose. In 6 that grew an oxide or a nitride, it grew no metal, but nothing else either. For 7 precursors, its temperatures of decomposition were a mean 219 K from the published ones (42% of the absolute temperature; +162 K with its sign), or 120 K (23%; +40 K) if their carbon can become graphite, against 85 K for guessing their median. Many of the published ones are only upper bounds, and one is disputed. On the old cases, which are no test of the changes, it grew the metal in 19 of the 24 that did (RPBE in 4, and rev-vdW-DF2 in 2 if every adsorbate crowds every other), and wrongly in 3 of the 11 that didn't. It was off by 78 K (16%; +58 K) in 18 lowest reported temperatures of growth, against 47 K for guessing, and by 267 K (50%; +255 K) in 8 of decomposition, or 126 K (24%; +37 K) with graphite, against 86 K. Temperatures outside 50 to 650 °C count as those ends, and without graphite 9 of the 15 precursors didn't decompose below 650 °C. Most of the processes that grew the metal burn the ligands of Ru, Rh or Ir, and none confirms the model's growth from a chloride, or of a silicide or an aluminide. The model also missed our pass mark on published processes for Co, Cu, Ni, Pt, W and four nitrides, with no silicide or aluminide among them. They were listed beforehand, but the model was then changed after runs on closely related cycles, and a few weren't calculated. In rev-vdW-DF2 it grew the metal in 13 of 15 that did (7 if every adsorbate crowds every other, and 4 in RPBE), though two of those were only a Cu precursor's own decomposition. The count stayed at 13 until more of nitrogen's steps were added, which made it 14, but that came after these results had been seen, so the gain is no test. It grew the metal in just 2 of 12 more that had been set aside as poorer tests. It grew a conducting nitride in 2 of 10 that did, and only from 450 °C. Of 28 that gave an oxide, another nitride or nothing, it wrongly grew the conductor in 11 (4 with that crowding), and nothing in 14. With O₂ or O₃ as the only co-reactant, all 12 processes of Co, Cu, Ni and W really gave oxides, but it gave the metal in 7. It was off by a mean 122 K (23% of the absolute temperature; +89 K with its sign) in 11 lowest reported temperatures of growth, most of all on the nitrides, against 79 K for guessing their median. In 11 temperatures of decomposition, many only bounds and none on Cu or Ni, it was off by 264 K (51%; +264 K), or 135 K (26%; +84 K) with graphite, against 66 K. Those figures count as 650 °C the 2 that didn't grow below that, and the 7 that didn't decompose (1 with graphite)."], "members": [{"member": "Si2Cl6 and then H2", "note": "Up to 400 °C the film is etched as MoCl3 in only some functionals (375 to 400 °C in RPBE), so that may be their error. At 375 °C that gas's vapour pressure is about 1e-4 Pa in rev-vdW-DF2, 1e-5 Pa in r²SCAN+rVV10, 1e-5 Pa in optB88-vdW and 1e8 Pa in RPBE.", "rev-vdW-DF2": 0.0, "r²SCAN+rVV10": 0.0, "optB88-vdW": 0.0, "RPBE": 0.0}, {"member": "Si2H6", "note": "With shared crowding, 0 K. At 350 °C rev-vdW-DF2 favours solid MoCl2 after MoCl4, by 0.08 eV an atom. The model keeps such atoms on top, for another dose to remove, so a real film may be less pure, or that solid. In rev-vdW-DF2 at 300 to 400 °C a dose converts or removes nearly all of the main solid in the one layer within reach, so with a deeper reach it might go on. Near or below the simulated amounts of Si*, DFT's layers rebuild the face or react, so their saturation is unsure, and a real face may go on reacting.", "rev-vdW-DF2": 125.0, "optB88-vdW": 125.0, "RPBE": 0.0}, {"member": "Si3H8", "note": "With shared crowding, 0 K. At 350 °C rev-vdW-DF2 favours solid MoCl2 after MoCl4, by 0.08 eV an atom. The model keeps such atoms on top, for another dose to remove, so a real film may be less pure, or that solid. Up to 400 °C the film is etched as MoCl3 in only some functionals (375 to 400 °C in RPBE), so that may be their error. At 375 °C that gas's vapour pressure is about 1e-4 Pa in rev-vdW-DF2, 1e-5 Pa in r²SCAN+rVV10, 1e-5 Pa in optB88-vdW and 1e8 Pa in RPBE. In rev-vdW-DF2 at 300 to 400 °C a dose converts or removes nearly all of the main solid in the one layer within reach, so with a deeper reach it might go on. Near or below the simulated amounts of Si*, DFT's layers rebuild the face or react, so their saturation is unsure, and a real face may go on reacting.", "rev-vdW-DF2": 125.0, "optB88-vdW": 125.0, "RPBE": 0.0}, {"member": "SiCl4 and then H2", "note": "Up to 400 °C the film is etched as MoCl3 in only some functionals (375 to 400 °C in RPBE), so that may be their error. At 375 °C that gas's vapour pressure is about 1e-4 Pa in rev-vdW-DF2, 1e-5 Pa in r²SCAN+rVV10, 1e-5 Pa in optB88-vdW and 1e8 Pa in RPBE.", "rev-vdW-DF2": 0.0, "r²SCAN+rVV10": 0.0, "optB88-vdW": 0.0, "RPBE": 0.0}, {"member": "SiH2I2", "note": "Up to 400 °C the film is etched as MoCl3 in only some functionals (375 to 400 °C in RPBE), so that may be their error. At 375 °C that gas's vapour pressure is about 1e-4 Pa in rev-vdW-DF2, 1e-5 Pa in r²SCAN+rVV10, 1e-5 Pa in optB88-vdW and 1e8 Pa in RPBE.", "rev-vdW-DF2": 0.0, "r²SCAN+rVV10": 0.0, "optB88-vdW": 0.0, "RPBE": 0.0}, {"member": "SiH3CH3", "note": "With shared crowding, 0 K. At 350 °C rev-vdW-DF2 favours solid MoCl2 after MoCl4, by 0.08 eV an atom; and C after SiH3CH3, by 0.78 eV an atom. The model keeps such atoms on top, for another dose to remove, so a real film may be less pure, or that solid. In rev-vdW-DF2 at 300 to 400 °C a dose converts or removes nearly all of the main solid in the one layer within reach, so with a deeper reach it might go on. Near or below the simulated amounts of CHC* and Si*, DFT's layers rebuild the face or react, so their saturation is unsure, and a real face may go on reacting.", "r²SCAN+rVV10": 50.0, "optB88-vdW": 50.0, "RPBE": 0.0}, {"member": "SiH3Cl", "note": "With shared crowding, 0 K. At 350 °C rev-vdW-DF2 favours solid MoCl2 after MoCl4, by 0.08 eV an atom. The model keeps such atoms on top, for another dose to remove, so a real film may be less pure, or that solid. In rev-vdW-DF2 at 300 to 400 °C a dose converts or removes nearly all of the main solid in the one layer within reach, so with a deeper reach it might go on. Near or below the simulated amounts of Si*, DFT's layers rebuild the face or react, so their saturation is unsure, and a real face may go on reacting.", "rev-vdW-DF2": 125.0, "r²SCAN+rVV10": 50.0, "optB88-vdW": 100.0, "RPBE": 0.0}, {"member": "SiH3N(CH3)2", "note": "With shared crowding, 25 K. At 300 °C rev-vdW-DF2 favours solid MoCl2 after MoCl4, by 0.09 eV an atom. The model keeps such atoms on top, for another dose to remove, so a real film may be less pure, or that solid. Up to 400 °C the film is etched as MoCl3 in only some functionals (400 °C in RPBE), so that may be their error. At 400 °C that gas's vapour pressure is about 1e-3 Pa in rev-vdW-DF2, 1e-4 Pa in r²SCAN+rVV10, 1e-4 Pa in optB88-vdW and 1e8 Pa in RPBE. In rev-vdW-DF2 at 275 to 400 °C a dose converts or removes nearly all of the main solid in the one layer within reach, so with a deeper reach it might go on. Near or below the simulated amounts of Si*, DFT's layers rebuild the face or react, so their saturation is unsure, and a real face may go on reacting.", "rev-vdW-DF2": 225.0, "RPBE": 0.0}, {"member": "SiH4", "note": "With shared crowding, 0 K. At 375 °C rev-vdW-DF2 favours solid MoCl2 after MoCl4, by 0.07 eV an atom. The model keeps such atoms on top, for another dose to remove, so a real film may be less pure, or that solid. In rev-vdW-DF2 at 300 to 400 °C a dose converts or removes nearly all of the main solid in the one layer within reach, so with a deeper reach it might go on. Near or below the simulated amounts of Si*, DFT's layers rebuild the face or react, so their saturation is unsure, and a real face may go on reacting.", "rev-vdW-DF2": 100.0, "r²SCAN+rVV10": 50.0, "RPBE": 0.0}, {"member": "SiH4 and then H2", "note": "With shared crowding, 0 K. At 375 °C rev-vdW-DF2 favours solid MoCl2 after MoCl4, by 0.07 eV an atom. The model keeps such atoms on top, for another dose to remove, so a real film may be less pure, or that solid. In rev-vdW-DF2 at 300 to 400 °C a dose converts or removes nearly all of the main solid in the one layer within reach, so with a deeper reach it might go on. Near or below the simulated amounts of Si*, DFT's layers rebuild the face or react, so their saturation is unsure, and a real face may go on reacting.", "rev-vdW-DF2": 100.0, "r²SCAN+rVV10": 50.0, "RPBE": 0.0}, {"member": "SiHCl3 and then H2", "note": "Up to 400 °C the film is etched as MoCl3 in only some functionals (375 to 400 °C in RPBE), so that may be their error. At 375 °C that gas's vapour pressure is about 1e-4 Pa in rev-vdW-DF2, 1e-5 Pa in r²SCAN+rVV10, 1e-5 Pa in optB88-vdW and 1e8 Pa in RPBE. In rev-vdW-DF2 at 400 °C a dose converts or removes nearly all of the main solid in the one layer within reach, so with a deeper reach it might go on.", "rev-vdW-DF2": 0.0, "r²SCAN+rVV10": 0.0, "optB88-vdW": 0.0, "RPBE": 0.0}]}]}